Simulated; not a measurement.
{"series": "Adsorption of water and the alcohols, ROH, on hydroxylated monoclinic ZrO₂(001), with 7.5 bridging OH per nm²", "what_changes": "the group R", "about": "These values are gathered from the members' own records, and the series may have further members that aren't given here. A pair of members is compared in the methods that have both. The methods disagree on it if two put it in opposite orders, each by more than any stated margin, and it's otherwise too close to tell if one is within that margin. Signs are counted likewise. A percentage is null where the mean size is within the margin. Agreement between methods doesn't show that they're right.", "quantities": [{"quantity": "adsorption energy, in eV", "methods_and_checks": ["Plane-wave PAW DFT, with one adsorbate in a periodic slab's cell. A learned potential proposed the poses, r²SCAN+rVV10 relaxed the best, and the other functionals took its lowest structure, which they relaxed again on metals and left as it was elsewhere, so another form may be lower in them. Each value is for the lowest structure found in which the adsorbate stays whole, counted from the clean slab and the free adsorbate, and is negative for binding. A member that reacted in every start, or in effect in its lowest structure, is missing. Reactions weren't searched for and no barrier was calculated, so a member with no remark on a lower product may be only metastable too. Members can also differ in their cell, as each one's coverage shows, and unlike surfaces in their slab's thickness and in how fully they're ended."], "members": [{"member": "H2O", "note": "0.9 per nm²; O bonded to the surface's Zr at 2.38 Å, hydrogen-bonded; its class is unchecked against measurements", "r²SCAN+rVV10": -0.94, "rev-vdW-DF2": -0.8, "RPBE-D3": -0.69, "HSE06-D3": -0.82, "ωB97M-V": -0.91}, {"member": "MeOH", "note": "0.9 per nm²; O bonded to the surface's Zr at 2.40 Å, hydrogen-bonded; its class is unchecked against measurements", "r²SCAN+rVV10": -1.08, "rev-vdW-DF2": -0.94, "RPBE-D3": -0.81, "HSE06-D3": -0.98, "ωB97M-V": -1.08}, {"member": "EtOH", "note": "0.9 per nm²; O bonded to the surface's Zr at 2.40 Å, hydrogen-bonded; its class is unchecked against measurements", "r²SCAN+rVV10": -1.15, "rev-vdW-DF2": -1.0, "RPBE-D3": -0.9, "HSE06-D3": -1.07, "ωB97M-V": -1.16}], "agreement": {"margin": 0.05, "all methods": {"on_each_member's_sign": {"agree": 3, "disagree": 0}, "on_each_pair's_order": {"agree": 3, "disagree": 0}}, "rev-vdW-DF2 against r²SCAN+rVV10": {"on_each_member's_sign": {"agree": 3, "disagree": 0}, "on_each_pair's_order": {"agree": 3, "disagree": 0}, "mean_difference": 0.143, "mean_absolute_difference_as_percent_of_the_mean_size": 13.6, "mean_absolute_difference_in_changes_between_members_as_percent_of_their_mean_size": 4.8}, "RPBE-D3 against r²SCAN+rVV10": {"on_each_member's_sign": {"agree": 3, "disagree": 0}, "on_each_pair's_order": {"agree": 3, "disagree": 0}, "mean_difference": 0.257, "mean_absolute_difference_as_percent_of_the_mean_size": 24.3, "mean_absolute_difference_in_changes_between_members_as_percent_of_their_mean_size": 9.5}, "HSE06-D3 against r²SCAN+rVV10": {"on_each_member's_sign": {"agree": 3, "disagree": 0}, "on_each_pair's_order": {"agree": 3, "disagree": 0}, "mean_difference": 0.1, "mean_absolute_difference_as_percent_of_the_mean_size": 9.5, "mean_absolute_difference_in_changes_between_members_as_percent_of_their_mean_size": 19.0}, "ωB97M-V against r²SCAN+rVV10": {"on_each_member's_sign": {"agree": 3, "disagree": 0}, "on_each_pair's_order": {"agree": 3, "disagree": 0}, "mean_difference": 0.00667, "mean_absolute_difference_as_percent_of_the_mean_size": 1.3, "mean_absolute_difference_in_changes_between_members_as_percent_of_their_mean_size": 19.0}}}]}